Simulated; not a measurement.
{"material": "P6/mmm BaAg₅(11-21) on P6₃mc GaN(11-20)", "family": "metals on semiconductors and insulators", "design": {"substrate": "GaN", "film": "BaAg5", "fit": 1}, "method": "One abrupt interface between two stoichiometric slabs in vacuum, at 0 K, with the film strained to the substrate. Each crystal was relaxed beforehand in r²SCAN+rVV10 in VASP. The learned potential PET-MAD ranked its faces and endings, and with D3 chose the arrangement, and but for a ferromagnet set the film's thinning and inner displacements and each slab's far face, which DFT holds as they are. r²SCAN+rVV10 in our DFT code (PAW, 480 eV, dipole correction) relaxed up to 6 Å on each side of the interface, and the same atoms of each slab alone, for up to three pairs of endings. The values are those of the pair with the highest work of separation less what its two cuts cost in the potential. Band edges are those of the unstrained bulk crystals in HSE06, plus any spin–orbit shift from r²SCAN in VASP, lined up by the atoms' potentials in each slab's middle, and followed to the interface along any field there.", "check_against_measurements": {"summary": "The barriers were compared with published measurements on 249 pairs, whatever face was measured and with a pair's two barriers related by its measured gap, and were 0.45 eV off for electrons and 0.53 for holes (root mean square), with the largest misses on wide gaps. Their differences between two substrates under one metal beat predicting none, though for electrons only narrowly without the gaps of over 5 eV, but those between two metals on one substrate didn't: they were 0.44 eV off against 0.38, though 70% of those measured at 0.2 eV or more had the right sign. The works were compared with those of 62 pairs, mostly from liquid drops on ceramics or glass and then raised by 28% (the median by which the solid metals' calculated surface energies exceed their liquids' measured surface tensions), and were 0.76 J/m² too high on average, most of all on nitrides, SiC and diamond, and their differences were worse than predicting none (1.04 against 0.54 J/m²). The dipole is unchecked. Where two metals' barriers were calculated to differ by 0.65 eV or more, the measured difference was typically a third of that, so a ranking of metals is the calculation's, and may not hold in real contacts. The 25 electron barriers that were calculated at 0.6 eV or less, with 1.5 eV or more for holes, were 0.5 eV too low on average. About a fifth of the library was added after this comparison: most of its magnets, ordered alloys and semimetals, every crystal of over 24 atoms, and those with Pr, Nd or a noble gas. Eleven electron barriers with those metals, seven of them Cr's, were then 0.77 eV off, or 0.43 without Cr on BN, which was 2.2 eV too low. Three more were stopped unfinished.", "properties": {"electron barrier": {"bar": "missed, with an error in a change of substrate of 0.63 eV, against a bar of 0.40 and 1.31 for predicting no change", "least_change_taken_as_resolved": "0.65 eV"}, "hole barrier": {"bar": "missed, with an error in a change of substrate of 0.80 eV, against a bar of 0.40 and 1.71 for predicting no change", "least_change_taken_as_resolved": "0.8 eV"}}, "failed": {"a barrier's change between two metals on one substrate": "an error of 0.44 eV, against a bar of 0.40 and 0.38 for predicting no change", "work of separation": "an error in a change of 1.04 J/m², against a bar of 0.45 and 0.54 for predicting no change"}}, "known_limit": "Against measurements of liquid metals on crystals with a gap, this method's works of separation did worse than predicting no change. They are those of ideal, clean faces, and can be many times the measured ones, above all on diamond, SiC and nitrides. Where a line on other endings gives only their values, their warnings weren't printed. Such an ending may have a field, charge in its bands, next to no gap or rearranged atoms, as about half of those in a test of junctions did.", "warnings": ["Nothing tests whether the two crystals would react, or whether this interface could be grown. Other faces, endings or oxygen contents can give very different values."], "substrate": {"formula": "GaN", "space_group": "P6_3mc", "lattice_lengths_A": [3.182, 3.182, 5.183], "face": "(11-20)", "cells_in_the_ending": 1, "outer_planes_before_relaxing": "Ga₂N₂, Ga₂N₂ at 1.6 Å", "hse06_gap_eV": 3.2, "spin_orbit_coupling_included": true, "bare_ionisation_energy_eV": 6.62, "bare_electron_affinity_eV": 3.43}, "film": {"formula": "BaAg5", "space_group": "P6/mmm", "lattice_lengths_A": [5.825, 5.825, 4.541], "face": "(11-21)", "cells_in_the_ending": 1, "outer_planes_before_relaxing": "BaAg₄, Ag at 1.2 Å, BaAg₄ at 2.5 Å", "bare_work_function_eV": 3.28}, "fit": "1 cell of BaAg₅(11-21) on 2 of GaN(11-20), with [2-1-1-3] along [1-101], in 57.1 Å² and 126 atoms; the film is strained by +2.7% and +2.2% in the plane and −2.1% along its normal", "values": {"electron_barrier_eV": 1.17, "hole_barrier_eV": 2.03, "work_of_separation_J_per_m2": 1.35, "shortest_distance_across_A": 2.21, "interface_dipole_eV": -1.32}, "standard_errors": {}, "definitions": {"electron_barrier_eV": "The substrate's conduction edge less the Fermi level.", "hole_barrier_eV": "The Fermi level less the substrate's valence edge.", "work_of_separation_J_per_m2": "The energy to part the interface into two relaxed slabs, with the film still strained.", "shortest_distance_across_A": "The shortest distance between an atom of the substrate and one of the film.", "interface_dipole_eV": "How far joining raises the film's levels against the substrate's, from where a common vacuum level puts them."}, "search": ["the learned potential PET-MAD, with D3's dispersion, relaxed 32 placings of 2 pairs of endings, and has a work of separation of 1.37 J/m² for this one", "GaN ends, before relaxing and in one cell of its face, in Ga₂N₂, Ga₂N₂ at 1.6 Å", "BaAg₅ ends, before relaxing and in one cell of its face, in BaAg₄, Ag at 1.2 Å, BaAg₄ at 2.5 Å"], "other_endings": ["in the same DFT with BaAg₅ ending in Ag, BaAg₄ at 1.2 Å, Ag at 2.5 Å, which ranks 0.15 J/m² behind: electron barrier 1.16 eV, hole barrier 2.04 eV, dipole −1.22 eV and work of separation 1.20 J/m²"], "bonding": "shortest distance across 2.21 Å (Ag–N, the film's atom first); contacts within 1.17 times their covalent radii and 0.7 Å of both atoms' shortest: Ag–N 5.3 per nm² at 2.21–2.46 Å, Ag–Ga 8.8 per nm² at 2.52–3.09 Å, Ba–N 1.8 per nm² at 2.59 Å", "structure": {"cell_A": [[5.183, 5.512, 0.0], [-5.183, 5.512, 0.0], [0.0, 0.0, 43.2]], "symbols": "Ga Ga N N Ga Ga N N Ga Ga N N Ga Ga N N Ga Ga N N Ga Ga N N Ga Ga N N Ga Ga N N Ga Ga N N Ga Ga N N Ga Ga N N Ga Ga N N Ga Ga N N Ga Ga N N Ga Ga N N Ga Ga N N Ga Ga N N Ga Ga N N Ga Ga N N Ga Ga N N Ga Ga N N Ga Ga N N Ga Ga N N Ga Ga N N Ag Ba Ag Ag Ag Ag Ag Ba Ag Ag Ag Ag Ag Ba Ag Ag Ag Ag Ag Ba Ag Ag Ag Ag Ag Ba Ag Ag Ag Ag", "substrate_atoms": 96, "positions_from_the_learned_potential_A": [[-0.13, 6.24, 6.91], [2.46, 4.78, 6.91], [-1.93, 6.45, 6.68], [0.66, 4.57, 6.69], [-0.0, 9.17, 8.23], [-2.59, 7.37, 8.23], [3.23, 3.68, 8.27], [0.64, 1.84, 8.27], [-0.01, 6.42, 9.89], [2.59, 4.6, 9.89], [-1.96, 6.44, 9.86], [0.63, 4.58, 9.86], [-0.0, 9.19, 11.46], [-2.59, 7.35, 11.46], [3.23, 3.67, 11.46], [0.64, 1.84, 11.46], [-0.0, 6.43, 13.05], [2.59, 4.59, 13.05], [-1.95, 6.43, 13.05], [0.64, 4.59, 13.05], [-0.0, 9.19, 14.64], [-2.59, 7.35, 14.64], [3.23, 3.67, 14.64], [0.64, 1.84, 14.64], [-0.0, 6.43, 16.23], [2.59, 4.59, 16.23], [-1.95, 6.43, 16.23], [0.64, 4.59, 16.23], [-0.0, 9.19, 17.82], [-2.59, 7.35, 17.82], [3.23, 3.67, 17.82], [0.64, 1.84, 17.82], [-0.0, 6.43, 19.39], [2.59, 4.59, 19.41], [-1.95, 6.43, 19.41], [0.64, 4.6, 19.41], [-0.0, 9.19, 21.02], [-2.6, 7.36, 20.97], [3.23, 3.68, 21.01], [0.64, 1.84, 20.98], [-0.03, 6.42, 22.55], [2.61, 4.59, 22.62], [-1.97, 6.44, 22.59], [0.65, 4.61, 22.59], [0.01, 9.17, 24.3], [-2.63, 7.45, 24.1], [3.27, 3.73, 24.21], [0.65, 1.88, 24.11], [-0.13, 0.73, 6.91], [-2.72, 4.78, 6.91], [3.25, 6.45, 6.68], [0.66, 10.09, 6.69], [-0.0, 3.65, 8.23], [2.59, 7.37, 8.23], [-1.95, 3.68, 8.27], [0.64, 7.35, 8.27], [-0.01, 0.91, 9.89], [-2.6, 4.6, 9.89], [3.22, 6.44, 9.86], [0.63, 10.09, 9.86], [-0.0, 3.67, 11.46], [2.59, 7.35, 11.46], [-1.95, 3.67, 11.46], [0.64, 7.35, 11.46], [-0.0, 0.92, 13.05], [-2.59, 4.59, 13.05], [3.23, 6.43, 13.05], [0.64, 10.11, 13.05], [-0.0, 3.67, 14.64], [2.59, 7.35, 14.64], [-1.95, 3.67, 14.64], [0.64, 7.35, 14.64], [-0.0, 0.92, 16.23], [-2.59, 4.59, 16.23], [3.23, 6.43, 16.23], [0.64, 10.11, 16.23], [-0.0, 3.67, 17.82], [2.59, 7.35, 17.82], [-1.95, 3.67, 17.82], [0.64, 7.35, 17.82], [0.0, 0.91, 19.39], [-2.6, 4.6, 19.4], [3.24, 6.42, 19.4], [0.64, 10.1, 19.42], [-0.01, 3.67, 20.99], [2.59, 7.36, 20.93], [-1.96, 3.68, 21.01], [0.64, 7.35, 20.98], [0.03, 0.91, 22.57], [-2.61, 4.63, 22.61], [3.26, 6.41, 22.55], [0.63, 10.1, 22.63], [-0.05, 3.65, 24.09], [2.45, 7.53, 23.82], [-1.93, 3.66, 24.17], [0.63, 7.36, 24.07], [4.59, 5.24, 36.52], [-0.59, 7.3, 35.9], [1.1, 1.77, 35.68], [2.9, 7.29, 35.68], [-3.25, 4.51, 35.64], [2.07, 4.51, 35.64], [-0.59, 3.8, 34.6], [4.59, 5.73, 33.28], [1.09, 5.74, 33.33], [-2.26, 5.74, 33.33], [2.0, 2.95, 33.31], [2.0, 8.46, 33.31], [-0.59, 7.71, 32.16], [-0.59, 4.14, 30.94], [1.14, 9.65, 30.94], [2.86, 4.14, 30.94], [2.0, 6.9, 30.94], [-3.18, 6.9, 30.94], [-0.59, 0.64, 29.76], [-0.48, 8.24, 28.49], [1.27, 2.57, 28.55], [-2.32, 2.56, 28.52], [-3.12, 5.29, 28.66], [1.93, 5.4, 28.51], [-0.57, 4.41, 27.35], [-0.52, 0.87, 26.2], [0.9, 6.38, 26.04], [-2.17, 6.53, 26.44], [2.0, 3.81, 26.16], [-3.27, 3.93, 26.17]], "relaxed_positions_A": [[-0.13, 6.24, 6.91], [2.46, 4.78, 6.91], [-1.93, 6.45, 6.68], [0.66, 4.57, 6.69], [-0.0, 9.17, 8.23], [-2.59, 7.37, 8.23], [3.23, 3.68, 8.27], [0.64, 1.84, 8.27], [-0.01, 6.42, 9.89], [2.59, 4.6, 9.89], [-1.96, 6.44, 9.86], [0.63, 4.58, 9.86], [-0.0, 9.19, 11.46], [-2.59, 7.35, 11.46], [3.23, 3.67, 11.46], [0.64, 1.84, 11.46], [-0.0, 6.43, 13.05], [2.59, 4.59, 13.05], [-1.95, 6.43, 13.05], [0.64, 4.59, 13.05], [-0.0, 9.19, 14.64], [-2.59, 7.35, 14.64], [3.23, 3.67, 14.64], [0.64, 1.84, 14.64], [-0.0, 6.43, 16.23], [2.59, 4.59, 16.23], [-1.95, 6.43, 16.23], [0.64, 4.59, 16.23], [-0.0, 9.19, 17.82], [-2.59, 7.35, 17.82], [3.23, 3.67, 17.82], [0.64, 1.84, 17.82], [-0.0, 6.43, 19.4], [2.59, 4.59, 19.42], [-1.95, 6.43, 19.41], [0.64, 4.59, 19.41], [0.0, 9.19, 21.03], [-2.6, 7.36, 20.99], [3.23, 3.68, 21.01], [0.64, 1.84, 20.97], [-0.03, 6.42, 22.56], [2.61, 4.59, 22.63], [-1.96, 6.45, 22.59], [0.65, 4.61, 22.59], [0.02, 9.17, 24.34], [-2.61, 7.44, 24.14], [3.27, 3.74, 24.22], [0.66, 1.89, 24.1], [-0.13, 0.73, 6.91], [-2.72, 4.78, 6.91], [3.25, 6.45, 6.68], [0.66, 10.09, 6.69], [-0.0, 3.65, 8.23], [2.59, 7.37, 8.23], [-1.95, 3.68, 8.27], [0.64, 7.35, 8.27], [-0.01, 0.91, 9.89], [-2.6, 4.6, 9.89], [3.22, 6.44, 9.86], [0.63, 10.09, 9.86], [-0.0, 3.67, 11.46], [2.59, 7.35, 11.46], [-1.95, 3.67, 11.46], [0.64, 7.35, 11.46], [-0.0, 0.92, 13.05], [-2.59, 4.59, 13.05], [3.23, 6.43, 13.05], [0.64, 10.11, 13.05], [-0.0, 3.67, 14.64], [2.59, 7.35, 14.64], [-1.95, 3.67, 14.64], [0.64, 7.35, 14.64], [-0.0, 0.92, 16.23], [-2.59, 4.59, 16.23], [3.23, 6.43, 16.23], [0.64, 10.11, 16.23], [-0.0, 3.67, 17.82], [2.59, 7.35, 17.82], [-1.95, 3.67, 17.82], [0.64, 7.35, 17.82], [0.01, 0.91, 19.4], [-2.6, 4.6, 19.42], [3.24, 6.42, 19.39], [0.64, 10.1, 19.42], [-0.0, 3.67, 21.0], [2.59, 7.36, 20.94], [-1.96, 3.69, 21.01], [0.64, 7.35, 20.97], [0.04, 0.92, 22.58], [-2.61, 4.63, 22.63], [3.27, 6.41, 22.54], [0.64, 10.11, 22.63], [-0.02, 3.67, 24.14], [2.47, 7.55, 23.8], [-1.92, 3.67, 24.19], [0.66, 7.37, 24.05], [4.6, 5.25, 36.53], [-0.58, 7.3, 35.91], [1.11, 1.78, 35.69], [2.92, 7.29, 35.7], [-3.24, 4.52, 35.66], [2.08, 4.52, 35.66], [-0.58, 3.81, 34.61], [4.6, 5.74, 33.29], [1.1, 5.74, 33.35], [-2.25, 5.75, 33.35], [2.01, 2.96, 33.33], [2.01, 8.47, 33.33], [-0.58, 7.72, 32.17], [-0.58, 4.15, 30.96], [1.15, 9.66, 30.96], [2.88, 4.15, 30.96], [2.01, 6.91, 30.96], [-3.17, 6.91, 30.96], [-0.59, 0.6, 29.75], [-0.49, 8.18, 28.47], [1.26, 2.54, 28.57], [-2.3, 2.55, 28.55], [-3.13, 5.27, 28.66], [1.96, 5.39, 28.5], [-0.56, 4.34, 27.33], [-0.56, 0.89, 26.15], [0.82, 6.28, 25.97], [-2.15, 6.43, 26.4], [2.0, 3.78, 26.18], [-3.32, 3.9, 26.2]], "largest_force_eV_per_A": 0.048}, "run_times": ["structure search with the learned potential PET-MAD and D3 (126 atoms): 321 s on 16 vCPUs (AMD EPYC).", "r²SCAN+rVV10 potentials and edges of a bulk crystal in our DFT code (4 atoms): 6 s on 16 vCPUs (Intel Xeon).", "HSE06 band edges of a bulk crystal in our DFT code (4 atoms): 9 s on 16 vCPUs (Intel Xeon).", "r²SCAN+rVV10 relaxation of a slab in our DFT code, 5 runs (30 to 126 atoms): 23 to 223 s each on 16 vCPUs (AMD EPYC).", "r²SCAN+rVV10 single point of a slab in our DFT code, 5 runs (30 to 126 atoms): 23 to 187 s each on 16 vCPUs (AMD EPYC)."]}